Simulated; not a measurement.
{"property": "nucleation of a metal on a surface: a small cluster, flat against heaped", "metal": "Re", "atoms": 2, "substrate": "Al(111)", "series": ["Re clusters on Al(111), by the number of atoms", "Clusters of 2 atoms on Al(111), by the metal", "Clusters of 2 Re atoms, by the substrate"], "slab": "The slab was cut from the bulk crystal, and its lowest 32 atoms are held. Its cell has 64 atoms.", "method": "Plane-wave PAW DFT, with a dipole correction, a 3×3 k-mesh and 0.15 eV of Gaussian smearing, from which the energies are extrapolated to none. r²SCAN+rVV10 (cutoff 450 eV) chose the structures. RPBE (420 eV) and PBEsol (420 eV) relaxed those again wherever they give a value, with no wider search. Each of these has its own lattice constant. In the DFT code each final energy had a search for lower electronic states with collinear spins, which doesn't try every magnetic order. There is no spin–orbit, zero-point or thermal term, and no vibrations were calculated. The free atom is in each method's lowest state, which needn't be the real atom's.", "search": "The learned potentials PET-MAD-S v1.6.0 and PET-OMat-S v1.0.0 (with D3) relaxed 200 random, grown and altered starts, and any that split or came within 4.3 Å of its periodic image was dropped. r²SCAN+rVV10 at 450 eV on a 2×2 k-mesh shifted off Γ began to relax 6 of their low structures, and went on with 3, of which 2 had the full settings. A potential also chose some of the relaxations' steps, but every structure here ends on DFT's own forces (at most 0.06 eV/Å, or 0.08 in the other relaxed methods).", "definitions": "A cluster is heaped if an atom sits on top of others, or stands over 1.2 Å above one and clearly further from the slab, so an upright one counts. Any other is called flat, and can be tilted, puckered or even three-dimensional. Either may be a saddle. One under which a bond of the slab has parted counts apart, as reacted. Reactions, alloying and defects weren't searched for. But for their difference, the energies are of the lower of flat and heaped, and a positive binding is a gain.", "known_errors": "This method missed our own marks against measurements. In r²SCAN+rVV10, dimers' binding on metals had a median error of 47% (0.09 eV; always guessing the measured median gives 34%), too strong in 6 of 14, with the right sign in 10 of 11 changes over 0.1 eV. Lone atoms' binding, nearly all on metals, had a median error of 26% (0.53 eV; always guessing the measured median gives 15%), too strong in 21 of 26, with the right sign in 48 of 62 changes over 0.1 eV. Whether the flat cluster of six is the lower gave the observed wetting in 50 of 59 pairs, and wrongly said 'wets' in 9 and 'does not wet' in 0, while guessing that metals alone are wetted gets 50. No nitride, silica or passivated face was among these. A search of twice the effort from another seed, on 25 random pairs of this sort, ended over 0.1 eV lower for 8 of 129 structures and as much higher for 1 (by at most 1.2 eV, or 11% of that one's binding against free atoms). It found 6 forms that the first hadn't, and missed 3. With a denser mesh (and a metal one layer thicker) or a wider sheet, the binding per atom of 12 clusters of four against free atoms moved by at most 0.09 eV (2%). Heaped less flat moved by at most 0.11 eV (10% of its mean size), but for one case whose new search missed the lowest heap, by 2.0 eV.", "doubts": ["Some of these results are doubtful; see the notes after them."], "energies_eV": {"binding per atom, against lone adatoms": {"r²SCAN+rVV10": 0.94, "RPBE": 0.77, "PBEsol": 0.9}, "binding of the last atom, against a lone adatom": {"r²SCAN+rVV10": 1.88, "RPBE": 1.55, "PBEsol": 1.8}, "energy per atom over the bulk metal": {"r²SCAN+rVV10": 2.9, "RPBE": 2.42, "PBEsol": 2.8}, "binding per atom, against free atoms": {"r²SCAN+rVV10": 5.06, "RPBE": 4.62, "PBEsol": 5.99}}, "agreement_on_the_sign": {"binding per atom, against lone adatoms": "all 3 methods agree"}, "forms_not_found": {"heaped": "Of the heaped structures that r²SCAN+rVV10 followed, 1 became flat."}, "reacted_over_the_lowest_intact_in_r²SCAN+rVV10_eV": -3.19, "structures_in_r²SCAN+rVV10": {"surface_cell_ang": [[11.28, 0.0], [5.64, 9.77]], "flat": {"shape": "a line", "raised_atoms": 0, "distances_between_neighbours_ang": [2.35], "each_atom's_nearest_in_the_slab_ang": ["Al 2.43, Al 2.50, Al 2.60, Al 2.65", "Al 2.43, Al 2.50, Al 2.60, Al 2.65"], "heights_over_the_clean_slab's_highest_atom_but_H_ang": [1.63, 1.63], "largest_move_of_a_slab_atom_but_H_ang": 0.51, "atoms'_Hirshfeld_moments_muB": [0.9, 0.9], "moment_of_the_cell_muB": 1.9, "work_function_eV": 4.3, "binding_within_the_cluster_lifted_off_and_frozen_eV": 2.4, "binding_of_that_frozen_cluster_to_the_slab_eV": 7.72, "distance_to_its_periodic_image_ang": 8.9, "atoms_from_its_middle_ang": ["Re -1.18 -0.01 0.00", "Re 1.18 0.01 0.00"], "nearest_slab_atoms_ang": ["Al 0.00 0.03 -2.12", "Al -2.96 0.08 -1.75", "Al 2.97 0.09 -1.75", "Al -1.48 -2.28 -1.23", "Al 1.49 -2.27 -1.23", "Al 1.45 2.35 -1.22", "Al -1.44 2.34 -1.20"]}, "reacted": {"shape": "a line", "distances_between_neighbours_ang": [2.33], "each_atom's_nearest_in_the_slab_ang": ["Al 2.47, Al 2.47, Al 2.49, Al 2.70, Al 2.71, Al 2.83", "Al 2.47, Al 2.49, Al 2.49, Al 2.57, Al 2.75, Al 2.77"], "heights_over_the_clean_slab's_highest_atom_but_H_ang": [0.89, -0.56], "slab_bonds_parted": {"Al–Al": 6}, "largest_move_of_a_slab_atom_but_H_ang": 2.59, "atoms'_Hirshfeld_moments_muB": [0.0, 0.0], "moment_of_the_cell_muB": 0.0, "work_function_eV": 4.31, "distance_to_its_periodic_image_ang": 9.9, "atoms_from_its_middle_ang": ["Re 0.00 0.91 0.73", "Re 0.00 -0.91 -0.73"], "nearest_slab_atoms_ang": ["Al -1.48 2.77 0.04", "Al -1.56 -0.70 -2.63", "Al -0.59 -1.09 2.06", "Al 1.56 -2.67 0.10", "Al 1.60 -0.72 -2.62", "Al 1.54 2.75 0.07", "Al -1.46 -2.77 0.29", "Al -2.47 0.12 -0.01", "Al 2.48 0.10 -0.02", "Al 0.01 -3.12 -2.37", "Al 0.02 1.55 -2.03"]}}, "lone_adatom": {"binding_against_the_free_atom_eV": {"r²SCAN+rVV10": 4.12, "RPBE": 3.85, "PBEsol": 5.09}, "in_r²SCAN+rVV10": {"each_atom's_nearest_in_the_slab_ang": ["Al 2.37, Al 2.37, Al 2.53, Al 2.62"], "heights_over_the_clean_slab's_highest_atom_but_H_ang": [1.55], "largest_move_of_a_slab_atom_but_H_ang": 0.43, "atoms'_Hirshfeld_moments_muB": [1.2], "moment_of_the_cell_muB": 1.2, "work_function_eV": 4.05}}, "free_atom's_unpaired_electrons": {"r²SCAN+rVV10": 5.0, "RPBE": 5.0, "PBEsol": 5.0}, "bulk_metal_cohesive_energy_eV": {"r²SCAN+rVV10": 7.96, "RPBE": 7.04, "PBEsol": 8.79}, "clean_slab_in_r²SCAN+rVV10": {"work_function_eV": 4.14}, "notes_on_the_results": {"doubts": ["With 2 Re a reacted structure lies lower in r²SCAN+rVV10, so the intact ones that the energies use are only metastable."]}, "run_times": ["search for a cluster's structures on the learned potential PET-MAD-S v1.6.0, 2 runs (65 to 66 atoms): 257 to 426 s each on 8 vCPUs (AMD EPYC, Intel Xeon).", "search for a cluster's structures on the learned potential PET-OMat-S v1.0.0, 2 runs (65 to 66 atoms): 79 to 275 s each on 8 vCPUs (AMD EPYC, Intel Xeon).", "r²SCAN+rVV10 points of a first look at a cluster (first steps chosen on PET-MAD-S v1.6.0, corrected to them), in the DFT code, 6 runs (65 to 66 atoms): 17 to 21 s each on one H100.", "r²SCAN+rVV10 points of a first look at a cluster (first steps chosen on PET-OMat-S v1.0.0, corrected to them), in the DFT code, 5 runs (65 to 66 atoms): 16 to 31 s each on one H100.", "r²SCAN+rVV10 points that relax a cluster (first steps chosen on PET-MAD-S v1.6.0, corrected to them), in the DFT code, 3 runs (65 to 66 atoms): 16 to 49 s each on one H100.", "r²SCAN+rVV10 points that relax a cluster, with the search for lower states (first steps chosen on PET-MAD-S v1.6.0, corrected to them), in the DFT code, 4 runs (65 to 66 atoms): 26 to 48 s each on one H100.", "RPBE points that relax a cluster, with the search for lower states (first steps chosen on PET-MAD-S v1.6.0, corrected to them), in the DFT code, 2 runs (65 to 66 atoms): 26 to 47 s each on one H100.", "PBEsol points that relax a cluster, with the search for lower states (first steps chosen on PET-MAD-S v1.6.0, corrected to them), in the DFT code, 2 runs (65 to 66 atoms): 22 to 23 s each on one H100.", "r²SCAN+rVV10 single points of a cluster lifted off its slab, with the search for lower states, in the DFT code (2 atoms): 29 s on one H100.", "r²SCAN+rVV10 relaxation of a bulk metal in the DFT code, 2 runs (1 to 2 atoms): 7 to 15 s each on 8 vCPUs (AMD EPYC).", "r²SCAN+rVV10 relaxation of a clean slab (64 atoms): 83 s on 16 vCPUs (AMD EPYC).", "test of whether clusters break a slab's bonds, on the learned potential PET-MAD-S v1.6.0 (68 atoms): 138 s on 4 vCPUs (AMD EPYC).", "test of whether clusters break a slab's bonds, on the learned potential PET-OMat-S v1.0.0 (68 atoms): 90 s on 4 vCPUs (AMD EPYC).", "r²SCAN+rVV10 points that relax a cluster, with the search for lower states (first steps chosen on PET-OMat-S v1.0.0, corrected to them), in the DFT code (65 atoms): 29 s on one H100.", "RPBE relaxation of a bulk metal in the DFT code, 2 runs (1 to 2 atoms): 6 to 8 s each on 8 vCPUs (AMD EPYC).", "RPBE relaxation of a clean slab, 2 runs (64 atoms): 8 to 51 s each on 16 vCPUs (AMD EPYC).", "PBEsol relaxation of a bulk metal in the DFT code, 2 runs (1 to 2 atoms): 5 to 9 s each on 8 vCPUs (AMD EPYC).", "PBEsol relaxation of a clean slab, 2 runs (64 atoms): 7 to 42 s each on 16 vCPUs (AMD EPYC).", "r²SCAN+rVV10 single point of a clean slab, with the search for lower states, in the DFT code (64 atoms): 96 s on 16 vCPUs (AMD EPYC).", "r²SCAN+rVV10 states of a free atom in the DFT code (1 atoms): 34 s on 8 vCPUs (AMD EPYC).", "RPBE single point of a clean slab, with the search for lower states, in the DFT code (64 atoms): 65 s on 16 vCPUs (AMD EPYC).", "RPBE states of a free atom in the DFT code (1 atoms): 10 s on 8 vCPUs (AMD EPYC).", "PBEsol single point of a clean slab, with the search for lower states, in the DFT code (64 atoms): 65 s on 16 vCPUs (AMD EPYC).", "PBEsol states of a free atom in the DFT code (1 atoms): 11 s on 8 vCPUs (AMD EPYC)."]}